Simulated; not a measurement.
{"material": "F-43m ScPtSb(110) on F-43m GaP(110)", "family": "junctions of semiconductors and insulators", "design": {"substrate": "GaP", "film": "ScPtSb", "fit": 1}, "method": "One abrupt interface between two stoichiometric slabs in vacuum, at 0 K, with the film strained to the substrate. Indices are on the axes of each space group's standard setting. Each crystal was relaxed beforehand in r²SCAN+rVV10 in VASP. The learned potential PET-MAD ranked its faces and endings, and with D3 chose the arrangement, and but for magnetic metals and some other magnets set the film's thinning and inner displacements and each slab's far face, which DFT holds as they are. r²SCAN+rVV10 in our DFT code (PAW, 480 eV, dipole correction) relaxed up to 6 Å on each side of the interface, and the same atoms of each slab alone, for up to three pairs of endings. The values are those of the pair with the highest work of separation less the cost of its two cuts, which is the potential's less what the bare slabs gain in DFT. Band edges are those of the unstrained bulk crystals in HSE06, plus any spin–orbit shift from r²SCAN in VASP, lined up by the atoms' potentials in each slab's middle, and followed to the interface along any field there.", "check_against_measurements": {"summary": "The valence offsets were compared with published measurements on 103 pairs, whatever face was measured, and the conduction offsets on 40, many of them derived from measured gaps. They were 0.91 and 0.93 eV off (root mean square). Half of the valence offsets were within 0.38 eV, but 19 missed by over 1 eV, and the worst by 3.9 eV. Sorted afterwards, those with a face that is said to be made neutral by a partly filled plane, or with a warning of a field, did no better than predicting no change, and those with a gap of over 6 eV were about 1.2 eV off. The work and the dipole are unchecked. About a fifth of the library was added after this comparison: most of its magnets, ordered alloys and semimetals, every crystal of over 24 atoms, and those with Pr, Nd or a noble gas.", "properties": {"valence offset": {"bar": "missed, with a mean error in a change of 0.92 eV, against a bar of 0.35 and 1.76 for predicting no change", "least_change_taken_as_resolved": "0.95 eV"}, "conduction offset": {"bar": "missed, with a mean error in a change of 0.70 eV, against a bar of 0.35 and 1.42 for predicting no change", "least_change_taken_as_resolved": "0.95 eV"}}}, "known_limit": "Our DFT code often warns that a k-mesh, which is shifted off Γ, lacks the crystal's symmetry. For 107 bulk crystals with that warning, the HSE06 gaps were within 0.1 eV of VASP's. Its effect on the slabs is untested.", "warnings": ["Nothing tests how far the two crystals would react in time, or whether this interface could be grown. Other faces, endings or oxygen contents can give very different values."], "caution": "Some of these results are doubtful; see the notes after them.", "substrate": {"formula": "GaP", "space_group": "F-43m", "lattice_lengths_A": [5.434, 5.434, 5.434], "face": "(110)", "cells_in_the_ending": 1, "outer_planes_before_relaxing": "GaP, GaP at 1.9 Å", "on_the_relaxed_bare_face": "each element's outermost atom lies at a depth of 0.0 Å for P and 0.6 Å for Ga", "hse06_gap_eV": 2.21, "r2scan_rvv10_gap_without_spin_orbit_coupling_eV": 1.79, "spin_orbit_coupling_included": true, "bare_ionisation_energy_eV": 5.75, "bare_electron_affinity_eV": 3.53}, "film": {"formula": "ScPtSb", "space_group": "F-43m", "lattice_lengths_A": [6.338, 6.338, 6.338], "face": "(110)", "cells_in_the_ending": 1, "outer_planes_before_relaxing": "ScPtSb, ScPtSb at 2.2 Å", "on_the_relaxed_bare_face": "each element's outermost atom lies at a depth of 0.0 Å for Sb, 0.3 Å for Sc and 0.4 Å for Pt", "note": "The lattice lengths are the unstrained crystal's, and the bare levels the strained film's.", "hse06_gap_eV": 0.78, "r2scan_rvv10_gap_without_spin_orbit_coupling_eV": 0.75, "spin_orbit_coupling_included": true, "bare_ionisation_energy_eV": 3.97, "bare_electron_affinity_eV": 3.19}, "fit": "3 cells of ScPtSb(110) on 4 of GaP(110), with [1-1-2] along [1-10], in 83.5 Å² and 170 atoms; the film is strained by −1.0% and −1.0% in the plane and +0.9% along its normal", "values": {"valence_offset_eV": 1.24, "conduction_offset_eV": -0.19, "work_of_separation_J_per_m2": 1.3, "shortest_distance_across_A": 2.42, "interface_dipole_eV": -0.53, "alignment": "straddling (type I), with the lower conduction edge in ScPtSb and the higher valence edge in ScPtSb"}, "standard_errors": {}, "definitions": {"valence_offset_eV": "The film's valence edge less the substrate's.", "conduction_offset_eV": "The film's conduction edge less the substrate's.", "work_of_separation_J_per_m2": "The energy to part the interface into two relaxed slabs, with the film still strained.", "shortest_distance_across_A": "The shortest distance between an atom of the substrate and one of the film.", "interface_dipole_eV": "How far joining raises the film's levels against the substrate's, from where a common vacuum level puts them."}, "search": ["the learned potential PET-MAD, with D3's dispersion, relaxed 32 placings, and has a work of separation of 1.34 J/m² for this one", "GaP ends, before relaxing and in one cell of its face, in GaP, GaP at 1.9 Å", "ScPtSb ends, before relaxing and in one cell of its face, in ScPtSb, ScPtSb at 2.2 Å"], "other_endings": [], "bonding": "shortest distance across 2.42 Å (Pt–P, the film's atom first); contacts within 1.17 times their covalent radii and 0.7 Å of both atoms' shortest: Pt–P 2.4 per nm² at 2.42–2.56 Å, Pt–Ga 2.4 per nm² at 2.51 Å, Sc–P 4.8 per nm² at 2.59–3.04 Å, Sb–P 1.2 per nm² at 2.67 Å, Sb–Ga 2.4 per nm² at 2.87–2.91 Å, Sc–Ga 3.6 per nm² at 2.91–2.98 Å", "structure": {"cell_A": [[7.685, 0.0, 0.0], [0.0, 10.869, 0.0], [0.0, 0.0, 53.76]], "symbols": "Ga P Ga P Ga P Ga P Ga P Ga P Ga P Ga P Ga P Ga P Ga P Ga P Ga P Ga P Ga P Ga P Ga P Ga P Ga P Ga P Ga P Ga P Ga P Ga P Ga P Ga P Ga P Ga P Ga P Ga P Ga P Ga P Ga P Ga P Ga P Ga P Ga P Ga P Ga P Ga P Sc Pt Sb Sc Pt Sb Sc Pt Sb Sc Pt Sb Sc Pt Sb Sc Pt Sb Sc Pt Sb Sc Pt Sb Sc Pt Sb Sc Pt Sb Sc Pt Sb Sc Pt Sb Sc Pt Sb Sc Pt Sb Sc Pt Sb Sc Pt Sb Sc Pt Sb Sc Pt Sb Sc Pt Sb Sc Pt Sb Sc Pt Sb Sc Pt Sb Sc Pt Sb Sc Pt Sb Sc Pt Sb Sc Pt Sb Sc Pt Sb Sc Pt Sb Sc Pt Sb Sc Pt Sb", "substrate_atoms": 80, "positions_from_the_learned_potential_A": [[1.92, 2.34, 7.37], [7.68, 1.2, 6.77], [7.68, 0.0, 8.82], [1.92, 4.08, 8.9], [1.92, 2.7, 10.83], [7.68, 1.34, 10.8], [0.0, 0.0, 12.73], [1.92, 4.08, 12.73], [1.92, 2.72, 14.65], [0.0, 1.36, 14.65], [0.0, 0.0, 16.57], [1.92, 4.08, 16.57], [1.92, 2.72, 18.5], [0.0, 1.36, 18.5], [7.67, 0.02, 20.42], [1.9, 3.99, 20.46], [1.92, 2.63, 22.42], [7.62, 1.35, 22.42], [7.41, 10.55, 24.07], [1.9, 3.97, 24.37], [1.92, 7.77, 7.37], [7.68, 6.64, 6.77], [7.68, 5.44, 8.82], [1.92, 9.51, 8.9], [1.92, 8.14, 10.83], [7.68, 6.77, 10.8], [0.0, 5.43, 12.73], [1.92, 9.51, 12.73], [1.92, 8.15, 14.65], [0.0, 6.79, 14.65], [0.0, 5.43, 16.57], [1.92, 9.51, 16.57], [1.92, 8.15, 18.5], [0.0, 6.79, 18.5], [0.05, 5.43, 20.4], [1.92, 9.56, 20.42], [1.91, 8.21, 22.34], [0.04, 6.79, 22.3], [0.12, 5.58, 24.3], [2.0, 9.72, 24.24], [5.76, 2.34, 7.37], [3.84, 1.2, 6.77], [3.84, 0.0, 8.82], [5.76, 4.08, 8.9], [5.77, 2.7, 10.83], [3.84, 1.34, 10.8], [3.84, 0.0, 12.73], [5.76, 4.08, 12.73], [5.76, 2.72, 14.65], [3.84, 1.36, 14.65], [3.84, 0.0, 16.57], [5.76, 4.08, 16.57], [5.76, 2.72, 18.5], [3.84, 1.36, 18.5], [3.87, 0.02, 20.4], [5.78, 4.12, 20.41], [5.83, 2.87, 22.37], [3.95, 1.47, 22.31], [4.09, 10.79, 23.99], [5.82, 4.21, 24.37], [5.76, 7.77, 7.37], [3.84, 6.64, 6.77], [3.84, 5.44, 8.82], [5.76, 9.51, 8.9], [5.77, 8.14, 10.83], [3.84, 6.77, 10.8], [3.84, 5.43, 12.73], [5.76, 9.51, 12.73], [5.76, 8.15, 14.65], [3.84, 6.79, 14.65], [3.84, 5.43, 16.57], [5.76, 9.51, 16.57], [5.76, 8.15, 18.5], [3.84, 6.79, 18.5], [3.79, 5.37, 20.36], [5.77, 9.51, 20.39], [5.7, 8.0, 22.18], [3.74, 6.75, 22.22], [3.74, 5.71, 24.3], [5.62, 9.05, 24.18], [1.87, 5.65, 46.71], [6.97, 6.55, 46.62], [6.94, 3.81, 46.99], [5.75, 5.69, 44.55], [3.19, 6.59, 44.54], [0.64, 7.51, 44.53], [1.92, 5.7, 42.28], [7.04, 6.6, 42.28], [7.03, 3.87, 42.28], [5.76, 5.7, 40.02], [3.2, 6.6, 40.02], [0.63, 7.5, 40.02], [1.92, 5.7, 37.76], [7.04, 6.6, 37.76], [7.03, 3.87, 37.76], [5.76, 5.7, 35.5], [3.2, 6.6, 35.5], [0.63, 7.5, 35.5], [1.92, 5.7, 33.24], [7.04, 6.6, 33.24], [7.03, 3.87, 33.24], [5.76, 5.7, 31.01], [3.2, 6.6, 31.01], [0.63, 7.51, 31.0], [1.89, 5.69, 28.82], [7.05, 6.62, 28.76], [7.0, 3.89, 28.74], [5.79, 5.82, 26.5], [3.26, 6.55, 26.61], [0.69, 7.38, 26.45], [4.43, 2.03, 46.71], [1.85, 2.92, 46.62], [1.82, 0.19, 46.99], [0.63, 2.06, 44.55], [5.75, 2.97, 44.54], [3.2, 3.88, 44.53], [4.48, 2.07, 42.28], [1.92, 2.97, 42.28], [1.91, 0.25, 42.28], [0.64, 2.07, 40.02], [5.76, 2.97, 40.02], [3.19, 3.87, 40.02], [4.48, 2.07, 37.76], [1.92, 2.97, 37.76], [1.91, 0.25, 37.76], [0.64, 2.07, 35.5], [5.76, 2.97, 35.5], [3.19, 3.87, 35.5], [4.48, 2.07, 33.24], [1.92, 2.97, 33.24], [1.91, 0.25, 33.24], [0.62, 2.05, 31.0], [5.75, 2.97, 31.0], [3.17, 3.86, 30.98], [4.48, 2.05, 28.8], [1.84, 2.92, 28.74], [1.92, 0.2, 28.65], [0.65, 2.2, 26.35], [5.78, 3.1, 26.5], [3.21, 3.88, 26.7], [6.99, 9.27, 46.71], [4.41, 10.17, 46.62], [4.38, 7.43, 46.99], [3.19, 9.31, 44.55], [0.63, 10.21, 44.54], [5.76, 0.26, 44.53], [7.04, 9.32, 42.28], [4.48, 10.22, 42.28], [4.47, 7.5, 42.28], [3.2, 9.32, 40.02], [0.64, 10.22, 40.02], [5.75, 0.25, 40.02], [7.04, 9.32, 37.76], [4.48, 10.22, 37.76], [4.47, 7.5, 37.76], [3.2, 9.32, 35.5], [0.64, 10.22, 35.5], [5.75, 0.25, 35.5], [7.04, 9.32, 33.24], [4.48, 10.22, 33.24], [4.47, 7.5, 33.24], [3.21, 9.33, 30.97], [0.65, 10.22, 30.95], [5.76, 0.24, 30.98], [7.09, 9.34, 28.64], [4.51, 10.22, 28.68], [4.49, 7.51, 28.78], [3.46, 9.14, 26.29], [0.72, 10.29, 26.35], [5.69, 0.44, 26.46]], "relaxed_positions_A": [[1.92, 2.34, 7.37], [7.68, 1.2, 6.77], [7.68, 0.0, 8.82], [1.92, 4.08, 8.9], [1.92, 2.7, 10.83], [7.68, 1.34, 10.8], [0.0, 0.0, 12.73], [1.92, 4.08, 12.73], [1.92, 2.72, 14.65], [0.0, 1.36, 14.65], [0.0, 0.0, 16.57], [1.92, 4.08, 16.57], [1.92, 2.72, 18.5], [0.0, 1.36, 18.5], [7.67, 0.02, 20.43], [1.9, 3.98, 20.47], [1.92, 2.63, 22.45], [7.62, 1.35, 22.41], [7.41, 10.56, 24.08], [1.9, 3.97, 24.41], [1.92, 7.77, 7.37], [7.68, 6.64, 6.77], [7.68, 5.44, 8.82], [1.92, 9.51, 8.9], [1.92, 8.14, 10.83], [7.68, 6.77, 10.8], [0.0, 5.43, 12.73], [1.92, 9.51, 12.73], [1.92, 8.15, 14.65], [0.0, 6.79, 14.65], [0.0, 5.43, 16.57], [1.92, 9.51, 16.57], [1.92, 8.15, 18.5], [0.0, 6.79, 18.5], [0.06, 5.42, 20.41], [1.93, 9.56, 20.43], [1.92, 8.23, 22.38], [0.06, 6.79, 22.31], [0.12, 5.57, 24.32], [2.01, 9.76, 24.27], [5.76, 2.34, 7.37], [3.84, 1.2, 6.77], [3.84, 0.0, 8.82], [5.76, 4.08, 8.9], [5.77, 2.7, 10.83], [3.84, 1.34, 10.8], [3.84, 0.0, 12.73], [5.76, 4.08, 12.73], [5.76, 2.72, 14.65], [3.84, 1.36, 14.65], [3.84, 0.0, 16.57], [5.76, 4.08, 16.57], [5.76, 2.72, 18.5], [3.84, 1.36, 18.5], [3.87, 0.03, 20.43], [5.78, 4.12, 20.4], [5.83, 2.89, 22.39], [3.95, 1.47, 22.34], [4.13, 10.82, 24.06], [5.82, 4.21, 24.38], [5.76, 7.77, 7.37], [3.84, 6.64, 6.77], [3.84, 5.44, 8.82], [5.76, 9.51, 8.9], [5.77, 8.14, 10.83], [3.84, 6.77, 10.8], [3.84, 5.43, 12.73], [5.76, 9.51, 12.73], [5.76, 8.15, 14.65], [3.84, 6.79, 14.65], [3.84, 5.43, 16.57], [5.76, 9.51, 16.57], [5.76, 8.15, 18.5], [3.84, 6.79, 18.5], [3.79, 5.37, 20.38], [5.77, 9.5, 20.4], [5.72, 7.98, 22.18], [3.75, 6.75, 22.24], [3.78, 5.71, 24.33], [5.62, 9.04, 24.18], [1.85, 5.63, 46.73], [6.95, 6.52, 46.64], [6.92, 3.79, 47.01], [5.73, 5.66, 44.57], [3.17, 6.57, 44.56], [0.62, 7.48, 44.55], [1.9, 5.67, 42.3], [7.02, 6.58, 42.3], [7.01, 3.85, 42.3], [5.74, 5.67, 40.04], [3.18, 6.58, 40.04], [0.61, 7.48, 40.04], [1.9, 5.67, 37.78], [7.02, 6.58, 37.78], [7.01, 3.85, 37.78], [5.74, 5.67, 35.52], [3.18, 6.58, 35.52], [0.61, 7.48, 35.52], [1.9, 5.67, 33.26], [7.02, 6.58, 33.26], [7.01, 3.85, 33.26], [5.75, 5.68, 31.02], [3.18, 6.58, 31.04], [0.61, 7.5, 31.02], [1.87, 5.68, 28.82], [7.03, 6.61, 28.79], [6.99, 3.88, 28.78], [5.79, 5.83, 26.5], [3.27, 6.56, 26.63], [0.68, 7.38, 26.49], [4.41, 2.01, 46.73], [1.83, 2.9, 46.64], [1.8, 0.17, 47.01], [0.61, 2.04, 44.57], [5.73, 2.95, 44.56], [3.18, 3.86, 44.55], [4.46, 2.05, 42.3], [1.9, 2.95, 42.3], [1.89, 0.23, 42.3], [0.62, 2.05, 40.04], [5.74, 2.95, 40.04], [3.17, 3.85, 40.04], [4.46, 2.05, 37.78], [1.9, 2.95, 37.78], [1.89, 0.23, 37.78], [0.62, 2.05, 35.52], [5.74, 2.95, 35.52], [3.17, 3.85, 35.52], [4.46, 2.05, 33.26], [1.9, 2.95, 33.26], [1.89, 0.23, 33.26], [0.61, 2.03, 31.01], [5.73, 2.95, 31.02], [3.16, 3.85, 31.01], [4.46, 2.04, 28.8], [1.84, 2.91, 28.77], [1.91, 0.2, 28.66], [0.61, 2.18, 26.37], [5.79, 3.11, 26.53], [3.21, 3.88, 26.74], [6.97, 9.25, 46.73], [4.39, 10.15, 46.64], [4.36, 7.41, 47.01], [3.17, 9.29, 44.57], [0.61, 10.19, 44.56], [5.75, 0.24, 44.55], [7.03, 9.3, 42.3], [4.46, 10.2, 42.3], [4.45, 7.48, 42.3], [3.18, 9.3, 40.04], [0.62, 10.2, 40.04], [5.73, 0.23, 40.04], [7.03, 9.3, 37.78], [4.46, 10.2, 37.78], [4.45, 7.48, 37.78], [3.18, 9.3, 35.52], [0.62, 10.2, 35.52], [5.73, 0.23, 35.52], [7.03, 9.3, 33.26], [4.46, 10.2, 33.26], [4.45, 7.48, 33.26], [3.19, 9.31, 30.99], [0.63, 10.2, 30.96], [5.74, 0.22, 31.0], [7.06, 9.32, 28.64], [4.49, 10.2, 28.73], [4.47, 7.49, 28.81], [3.45, 9.12, 26.31], [0.68, 10.31, 26.39], [5.64, 0.45, 26.49]], "largest_force_eV_per_A": 0.015}, "notes_on_the_results": {"warnings": ["Alone, the slab of ScPtSb has states deep in its gap, as a face that isn't fully reconstructed does. Its bare levels, the dipole and the work may therefore be far from a real surface's, and so may the line-up where the crystals hardly bond."]}, "run_times": ["structure search with the learned potential PET-MAD and D3 (170 atoms): 234 s on 16 vCPUs (AMD EPYC).", "r²SCAN+rVV10 potentials and edges of a bulk crystal in our DFT code, 2 runs (2 to 3 atoms): 3 to 5 s each on 16 vCPUs (AMD EPYC).", "HSE06 band edges of a bulk crystal in our DFT code, 2 runs (2 to 3 atoms): 8 to 10 s each on 16 vCPUs (AMD EPYC, Intel Xeon).", "r²SCAN+rVV10 relaxation of a slab in our DFT code, 3 runs (80 to 170 atoms): 39 to 429 s each on 16 vCPUs (AMD EPYC).", "r²SCAN+rVV10 single point of a slab in our DFT code, 3 runs (80 to 170 atoms): 47 to 194 s each on 16 vCPUs (AMD EPYC)."]}